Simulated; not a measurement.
{"formula": "Pb2IrF8", "space_group": "C2/m", "property": "magnetic ground state among collinear orders", "method": {"name": "r²SCAN", "program": "The DFT code, and the DFT code for spin–orbit coupling, in r²SCAN's locally collinear form", "known_error": "On insulators without a U in our tests, it told rightly whether a magnet has a net moment or is an antiferromagnet in 124 of 135, missed measured ordered moments by 0.4 μB on average, and gave an order to 9 of 22 that really have none. Its competing phases and elements may have used any of our builds. Put on one zero, their energies agreed within 0.13 meV per atom in nine of ten, but about one magnetic run in fifty ended in another state."}, "notes": ["The moments are spins alone, and a site's is that within a sphere whose radius is about 0.4 of its atom's shortest bond. That holds only a third to three quarters of a 4d or 5d ion's spin.", "A label such as F1 counts that element's sites, in the structure's order.", "The values with spin–orbit coupling rest on a further run, with no atom moved and the spins started along c. All the others leave it out.", "The ground state's two gaps alone don't show whether spin–orbit coupling has inverted the bands.", "The magnetic orders were compared without spin–orbit coupling, which is strong on Ir, and can change which is lowest."], "caution": "Some of these results are doubtful; see the notes after them.", "structure": {"cell": {"a": 10.451, "b": 7.632, "c": 4.764, "beta": 109.14}, "sites": [["Pb", "4i", 0.3436, 0, 0.6529], ["Ir", "2a", 0, 0, 0], ["F", "4i", 0.1176, 0, 0.766], ["F", "4i", 0.4183, 0, 0.1888], ["F", "8j", 0.12, 0.1788, 0.2489]], "relaxed_in": "r²SCAN", "starting_structure": "a guess, made by putting other elements into another crystal's structure, and relaxing or resizing it with learned potentials"}, "values": {"magnetic_order": "ferromagnetic", "kind_of_order_is_decided_in_this_method": false, "net_moment_μB_per_formula_unit": 1.0, "magnetisation_T": 0.065, "site_moments_μB": {"Ir": 0.5, "F1": 0.08}, "with_spin_orbit": {"sizes_of_spin_moments_μB": {"Ir": 0.03}, "net_spin_moment_μB_per_formula_unit": 0.07}, "without_it_on_the_same_k_points": {"sizes_of_spin_moments_μB": {"Ir": 0.5}, "net_spin_moment_μB_per_formula_unit": 1.0}, "list_of_orders": [{"order": "parallel spins", "energy_meV_per_magnetic_atom": 0}, {"order": "spins opposed in none of the Ir–Ir pairs at 4.76 Å and half at 6.47 Å", "energy_meV_per_magnetic_atom": 0.0}, {"order": "spins opposed in none of the Ir–Ir pairs at 4.76 Å and all at 6.47 Å", "energy_meV_per_magnetic_atom": 0.1}, {"order": "spins opposed in all of the Ir–Ir pairs at 4.76 Å and none at 6.47 Å", "energy_meV_per_magnetic_atom": 0.4}]}, "ground_state": {"method": "r²SCAN", "program": "The DFT code, and the DFT code for spin–orbit coupling, in r²SCAN's locally collinear form", "energy_above_hull_meV_per_atom": 3}, "notes_on_the_results": {"notes": ["By their coarse meshes of k-points, the list's energies can be several meV off.", "The lowest orders that were compared lie within 1 meV per magnetic atom of each other, so in this method the crystal would order only below about 10 K, if at all, unless other pairs of spins couple more strongly.", "Learned potentials relaxed some other structures of this formula and put them higher, and DFT didn't calculate them, so one may still be lower.", "The magnetic order is undecided, since the lowest states are too close to rank with confidence. One of them has opposed spins and no net moment, and the values are for another.", "This is the lowest state found from seven collinear starts. The list's distances and energies, per Ir, are from rougher runs with fewer k-points, on the structure relaxed from parallel spins. With the full k-points, and relaxed only where that promised a gain, the best other state lies within 0.1 meV per Ir of it. In the rougher runs, an opposed order at +0.5 meV per Ir has a gap in r²SCAN that is 0.13 eV wider than parallel spins'. The list leaves out further states, from +0.4 up.", "Without a U, the gap in r²SCAN of a compound with moments on an open d shell can be several times too narrow.", "The two runs' gaps are 0.71 eV with the coupling and 0.44 eV without it. The gap with the coupling is given as it stands, so its difference from the ground state's own gap includes the change of PAW data. The spins' common axis was held where it started, and another may be lower in energy.", "With spin–orbit coupling, Ir's spin density can point many ways within each atom, and r²SCAN has no unique form for that. The run with it takes the locally collinear form, which follows the spin's direction at each point. The gap and Ir's spin can depend strongly on that choice, and on the code. The projected form, which is the DFT code's default and takes only the spin along one axis, tends to give narrower gaps, and the multicollinear form wider ones. None is known to be the most accurate.", "The integral of the spin density's size, whatever its direction, is 1.07 μB per formula unit with the coupling and 1.08 without it."]}}